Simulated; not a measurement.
{"reaction": "SiBr3CH3 + Al(CH3)3 → SiBr2(CH3)2 + Al(CH3)2Br", "what": "Exchange of ligands in the gas: Br on Si changes places with CH3 on the Al of Al(CH3)3.", "about": "One reaction of two uncharged molecules in the gas. The first is a precursor for atomic layer or chemical vapour deposition, a fragment of one or the product of its earlier exchanges, and the other a co-reactant, etchant, by-product or radical that it may meet. Such reactions run where doses overlap, and are only analogues of those on a surface. The reaction was listed by rule, so the same pair may react faster in another way, and its molecules may never have been made. Each is taken as a monomer, though some, such as BH3 and many of Al's, dimerise. Formulas show which atoms are joined, and no multiple bonds.", "method": {"program": "PySCF 2.15.1, in Gaussian basis sets with density fitting. Elements beyond Kr have scalar-relativistic core potentials, and lighter ones no relativity.", "search": "The learned potential OrbMol-v2 searched each molecule's shapes, conformers and spins. It sought the path from random guesses with the bonds half made, and by drawing the free molecules together, and followed each saddle down on both sides. Isomers of one complex are taken to interconvert freely.", "structures": "The lowest few forms of each molecule and the lowest path's saddles were relaxed in ωB97X-D3(BJ), in def2-TZVP with def2-SVP on C and H. So were that path's intermediates, and the reactants' complex and the deepest one where the potential binds them by over 34 kJ/mol, in one whole spin. That functional also gave the harmonic vibrations (by finite differences), the dipoles, the Mayer bond orders and the Hirshfeld charges, whose free atoms are spherical, spin-restricted Hartree–Fock ones.", "energies": "Single points on those structures in def2-TZVPD, with no counterpoise correction. ωB97M-V is the main method, and each molecule has the spin that is lowest in it. Open shells are unrestricted, and so is a singlet saddle, pair's complex or molecule with a partly filled d shell, where ωB97X-D3(BJ) finds that lower. Those states were tested for stability only in that functional, from which the others start. The d⁰ molecules of Cr, Ru and Os were tested too, unless a doubt says otherwise, but are taken as open shells only where all four functionals prefer that by 8 kJ/mol or more, since exact exchange favours it. Other singlet molecules are restricted and untested. r²SCAN has no exact exchange, and usually puts barriers too low. Spin–orbit coupling is left out, but for the levels of free O, OH and halogen atoms, which are from separate first-order PBE0 runs in our DFT code.", "CCSD(T)": "On restricted Hartree–Fock orbitals with a frozen core, in def2-TZVPP, plus MP2's change on going to def2-QZVPP. It isn't extrapolated to a complete basis. Transition metals' outer s and p shells, and the d shells of Ga to Br and In to I, are correlated in these valence bases with no counterpoise correction, which overbinds their saddles and complexes (by up to 26 kJ/mol, or 39%, in a few tests in MP2).", "thermal_terms": "Ideal gases at 1 bar, of rigid rotors with unscaled harmonic vibrations, each in one conformer. The entropy of modes under about 100 cm⁻¹ is damped by Grimme's formula. All the methods share these terms.", "rates": "Transition-state theory from the free reactants over each saddle, with Eckart's tunnelling. That is in series with their meeting, as hard spheres 5 Å across, and with the products' parting, by detailed balance with such a meeting (or for a single product, with its falling apart at kT/h). They're forward rates, in the limit of high pressure, with any complex in a steady state. An error of 10 kJ/mol changes one eightfold at 300 °C. The shared entropies' error can be tenfold too, and isn't in the spread."}, "known_errors": ["Against measurements on small molecules, ωB97M-V missed three of our five marks. Its reaction enthalpies are off by 7 kJ/mol on average (8%) in 27 cases with no transition metal, which passed, and by 20 (24%) in 14 with one, which missed. Its 16 rates of abstraction are off threefold on average, which passed. Its 12 other rates are off twentyfold, and their changes between like cases by 106%, which missed. The worst are its only two of transition metals: Ti(NMe2)4 with NH3 is ten million times too slow, for no known reason, and Fe(CO)4 with H2, which changes spin, 20,000 times too fast. Its 20 activation energies are off by 7 kJ/mol (42%), which missed. In that order CCSD(T), which lacks that Ti case, is off by 6%, 16%, elevenfold, eightfold and 21%. Four more cases have no calculated rate. Nearly all the rates are of silanes and germanes, and none is of Mo, W, Ru, Rh or Ir, nor of an exchange between centres, a silylation, an addition to an oxo or a transfer of O.", "In 47 random cases with a rate, most of them small, a separate search from other random starts gave one over ten times higher in 1 (2%), by 300,000 times, and over ten times lower in 2.", "DFT refines only the potential's lowest saddle for a stage, unless that fails. "], "molecules": {"SiBr3CH3": {"spin": "singlet", "reacting_bonds": ["Si–Br 2.20 Å, order 1.21"], "charges_e": ["Si +0.30"], "dipole_D": 1.94, "symmetry_number": 3}, "Al(CH3)3": {"spin": "singlet", "reacting_bonds": ["Al–C 1.96 Å, order 1.05"], "dipole_D": 0.01, "symmetry_number": 6}, "SiBr2(CH3)2": {"spin": "singlet", "reacting_bonds": ["Si–C 1.85 Å, order 1.18"], "charges_e": ["Si +0.34"], "dipole_D": 2.55, "symmetry_number": 2}, "Al(CH3)2Br": {"spin": "singlet", "reacting_bonds": ["Al–Br 2.27 Å, order 1.12"], "charges_e": ["Al +0.55"], "dipole_D": 2.3, "symmetry_number": 2}}, "reaction_enthalpy_at_298_K_kJ_mol": {"ωB97M-V": -96.3, "PW6B95-D3(BJ)": -94.6, "PBE0-D3(BJ)": -95.9, "r²SCAN-D4": -96.9, "CCSD(T)": -97.4, "range": "2.8 kJ/mol, 3% of their mean size", "signs": "agree"}, "of_which_zero_point_kJ_mol": 5.5, "reaction_entropy_at_298_K_J_mol_K": 5.0, "ωB97M-V_reaction_free_energy_at_1_bar_kJ_mol": {"100 °C": -98.6, "200 °C": -99.6, "300 °C": -100.8, "400 °C": -101.9}, "paths": [{"whole_spin": "singlet", "tries": 128, "path": "The lowest found. A lower one may exist.", "stages": [{"saddle_between": "the reactants' complex and the products' complex, by descents on the potential, whose saddle is like this one", "imaginary_mode_cm-1": "108i", "enthalpy_over_the_free_reactants_at_298_K_kJ_mol": {"ωB97M-V": 77.8, "PW6B95-D3(BJ)": 68.1, "PBE0-D3(BJ)": 68.0, "r²SCAN-D4": 75.1, "range": "9.8 kJ/mol, 14% of their mean size", "signs": "agree"}, "of_which_zero_point_kJ_mol": 9.6, "entropy_at_298_K_J_mol_K": -195.7, "parting": ["Si–Br 2.35 Å, order 0.82", "Al–C 2.09 Å, order 0.59"], "forming": ["Si–C 2.24 Å, order 0.61", "Al–Br 2.44 Å, order 0.56"], "charge_on_the_first_reactants_atoms_e": 0.0, "structure_Å": "C 0.00 0.00 0.00; H 0.64 -0.85 -0.26; H -0.94 -0.12 -0.56; H 0.48 0.94 -0.30; Si -0.43 -0.14 1.81; Br -0.88 -2.43 1.69; Br -2.40 0.29 2.77; Br 1.44 -0.63 3.15; Al 0.89 1.67 3.78; C 2.53 2.70 3.67; H 3.09 2.52 2.74; H 2.33 3.79 3.73; H 3.20 2.46 4.51; C -0.07 2.06 1.96; H -0.92 2.07 1.27; H 0.81 2.42 1.40; H -0.40 2.86 2.65; C -0.25 1.58 5.35; H -0.83 0.65 5.42; H 0.38 1.64 6.26; H -0.96 2.42 5.39"}], "lowest_complexes_found": [{"what": "the products' complex", "enthalpy_over_the_free_reactants_at_298_K_kJ_mol": {"ωB97M-V": -139.2, "PW6B95-D3(BJ)": -139.8, "PBE0-D3(BJ)": -141.8, "r²SCAN-D4": -137.3, "range": "4.5 kJ/mol, 3% of their mean size", "signs": "agree"}, "entropy_at_298_K_J_mol_K": -166.6, "parting": ["Si–Br 3.92 Å, order 0.03", "Al–C 4.00 Å, order 0.00"], "forming": ["Si–C 1.84 Å, order 1.20", "Al–Br 2.31 Å, order 0.97"], "other_bonds_between_the_two": ["Br–Al 2.66 Å, order 0.36"], "charge_on_the_first_reactants_atoms_e": 0.01}]}], "rates": {"°C": [100, 200, 300, 400], "log10_rate_constant_cm3_per_molecule_and_s": {"ωB97M-V": [-27.5, -25.0, -23.3, -22.1], "PW6B95-D3(BJ)": [-26.1, -23.9, -22.4, -21.4], "PBE0-D3(BJ)": [-26.1, -23.9, -22.4, -21.4], "r²SCAN-D4": [-27.1, -24.7, -23.1, -21.9], "range": [1.4, 1.1, 0.9, 0.7]}, "ωB97M-V_log10_chance_per_collision": [-18.0, -15.5, -13.9, -12.7], "ωB97M-V_limited_at_300_°C_by": "a saddle", "ωB97M-V_tunnelling_factor_at_the_highest_saddle": [1.0, 1.0, 1.0, 1.0]}, "run_times": ["search over shapes, conformers and spins, with the learned potential OrbMol-v2, 4 runs (8 to 13 atoms): 15 to 26 s each on 4 vCPUs (AMD EPYC, Intel Xeon).", "ωB97X-D3(BJ) relaxations and vibrations, and single points in four functionals, in PySCF, 2 runs (8 to 11 atoms): 314 to 390 s each on 8 vCPUs (AMD EPYC).", "ωB97X-D3(BJ) relaxations and vibrations, and single points in four functionals, in PySCF, 2 runs (10 to 13 atoms): 243 to 320 s each on 4 vCPUs (AMD EPYC).", "search for a reaction's path, with the learned potential OrbMol-v2, 2 runs (21 atoms): 461 to 603 s each on 16 vCPUs (AMD EPYC, Intel Xeon).", "ωB97X-D3(BJ) saddle search and vibrations, and single points in four functionals, in PySCF (21 atoms): 2,641 s on 16 vCPUs (Intel Xeon).", "ωB97X-D3(BJ) relaxation of a complex, its vibrations, and single points in four functionals, in PySCF (21 atoms): 2,437 s on 16 vCPUs (Intel Xeon).", "CCSD(T) in a triple-zeta basis, and MP2 in that and a quadruple-zeta one, in PySCF, 2 runs (8 to 11 atoms): 587 to 1,095 s each on 16 vCPUs (AMD EPYC, Intel Xeon).", "CCSD(T) in a triple-zeta basis, and MP2 in that and a quadruple-zeta one, in PySCF, 2 runs (10 to 13 atoms): 348 to 398 s each on 8 vCPUs (AMD EPYC)."]}